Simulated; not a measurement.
{"film": "amorphous Ga–Zn oxide (Ga:Zn = 2:1)", "defect": "an added O₂ molecule", "series": "O₂ molecules in amorphous Ga–Zn oxide (Ga:Zn = 2:1), from site to site", "method": "Plane-wave PAW DFT in our DFT code, at the one k-point (¼, ¼, ¼) and at the film's own fixed lattice. r²SCAN found the structures, with the middle of a smooth cutoff at 330 eV in the searches and then at 540 eV. HSE06, DD-PBE0 and HISS are single points at those structures, at 510 eV. DD-PBE0 has 1/ε∞ = 0.313 of exact exchange, by the film's calculated ε∞, and HISS is a double range-separated hybrid. An even number of electrons was relaxed without spin, and then tested for a lower magnetic state in r²SCAN, but not in the hybrids. \"HSE06, relaxed\" is no single point, but has each structure converged again in HSE06. At each charge DFT relaxed starting structures about the site. Where a first round of those gave a form of the wanted sort, with an even number of electrons, a learned potential proposed more. The lowest form of that sort was taken, which needn't be the lowest in the cell. Where hops were searched, it then settled, step by step, into any lower minimum that it reaches with its charge kept, either over less than 0.2 eV or, if that minimum is no hop away, by a way no higher than its lowest hop. The film wasn't annealed about it. The two added O stay bonded: as a molecule at 0, a superoxide at −1 and a peroxide at −2. Unlike other even forms, the molecule was relaxed with spin, as a triplet, and has to keep at least 1.4 of its spin of 2 on its own atoms. Two separate added O may lie lower, and so may the charge −4, as two oxide ions. The first starts lay within about 3.5 Å of the chosen O, and were followed wherever they relaxed to. No dispersion correction was added, which would lower a molecule's energy in the film. Its turning and rattling are treated as harmonic vibrations, which is crude in a wide void. A hop moves the defect by over 1.5 Å, or changes which anions are bonded to each other. It keeps its charge all the way, and in r²SCAN has a barrier back of at least 0.15 eV. Ways on which the charge leaves for a band weren't aimed at, and don't count. A hop may only cross the void that it's in, and leaving that can take several times as much, so the lowest doesn't show how mobile it is. It starts beside its cell's widest void, so the barriers to leaving that are probably higher than those between narrower places. Only the triplet's moves to other voids were aimed at, and at most sites only to those in which the molecule has at least 1.6 of its spin. That shuts out narrow voids, and any where it shares its spin with the film's O. A way counts if it keeps 1.4 at every minimum, though it may have less at a saddle. Splitting, or bonding to the film's O as a singlet, may be easier. A hop's barrier is r²SCAN's highest saddle over the start, with no zero-point energy or correction for images. Where it has several, those within 0.1 eV of that one were tested too, and some lower ones, as where its prefactor is large. Its rate adds the waiting time over any of them that lengthens the wait by a quarter or more in some method. An untested one may still be the slowest. A rate is along that one way, and counts no time in any minimum but the start. A hop's end may fall further. A single hop may be undone, so these aren't the activation energies of diffusion. Climbing-image nudged elastic bands (NEBs) ran towards the likeliest neighbouring minima. A saddle was sought at each hump, and any that converged was relaxed down both sides, until saddles, or NEBs with no hump, joined the two ends, or a few rounds had run. The lowest hops found are given, with each sort of end in turn. Rates are from harmonic transition-state theory with quantum modes and no thermal expansion, times Skodje and Truhlar's tunnelling factor for a parabolic barrier. A prefactor is one saddle's rate divided by exp(−barrier/kT), so it includes the zero-point energy, which the barrier leaves out. Every method's rate has r²SCAN's prefactor, in which any other mode within 15 cm⁻¹ of zero counts as 15. The modes are the whole cell's, at the lower cutoff. Structures and charges are r²SCAN's. A way that was still unjoined after a few rounds of NEBs was dropped, unless those put it under every joined hop, in which case more were run. In, Ga and Zn count as bonded to O, F or N within 2.65, 2.35 and 2.5 Å, and to Cl within 0.35 more. Two anions are bonded within 2.1 Å, or 2.3 with Cl. A metal's count of O leaves out an added O₂. Its bond to O is broken or made if it passes that length by 0.15 Å on both sides.", "film's_making": "The film is modelled by 8 cubic, periodic and stoichiometric cells of 168 atoms, with no surface and no hydrogen of their own. A learned potential cooled each from a melt, at 10 K/ps from 1,900 to 700 K, at no pressure. r²SCAN relaxed the cells to zero pressure, though a cube keeps a shear stress of about 1 GPa, and aged them: it put a vacancy (neutral, and +2) or a proton at each O, or a hydride beside each metal atom, relaxed, undid that and relaxed again, and kept any form that was over 0.04 eV lower with no O–O or metal–metal bond. A wider search can still find lower ones. A sputtered or ALD film isn't made so, and its structure may differ.", "known_errors": "At 14 sites of seven such defects in two compositions, r²SCAN's search was repeated with about twice the starts and paths. Two, of F and Cl in an O's place, found lower starts and hadn't ended. Of the others' 14 lowest barriers, eight stayed within 0.05 eV, and six fell, by 3 to 23%, so a lower hop is often missed. Converged again in cells four times as large, in r²SCAN at the lower cutoff, 13 barriers moved by 0.06 eV (root mean square; 4% of their mean), and one of them by about 20%. Another, which moves 26 atoms, didn't converge there. At the same structures, 94 r²SCAN barriers, none of them O₂'s, differed in VASP by 0.05 eV (root mean square; 4% of their mean), and the oxide ion's by 9%. Against the RPA at the same structures, 131 barriers of F, Cl, N₂ and the oxide ion differed by 8% in r²SCAN, 4% in HSE06, 5% in DD-PBE0 and 14% in HISS (root mean squares, over their mean of 1.3 eV). These defects' prefactors weren't tested, and nor was the harmonic approximation.", "lab_check": "We know of no measured barrier or rate that is surely this defect's, so these values are unchecked.", "cell": {"atoms": "Ga48 Zn24 O96", "side_Å": 12.94, "film's_density_g/cm³": 5.08}, "site": "cell 8, site 104, an O that was chosen beside its cell's widest void", "charges": [{"charge": "0", "start": {"it_is": "a triplet O₂ molecule", "bonds": ["O–O at 1.214 Å"], "its_anions": [{"atom": "O", "its_metals_(and_how_many_O_each_has)": "none", "Bader_charge_e": -0.08, "spin": 0.91}, {"atom": "O", "its_metals_(and_how_many_O_each_has)": "Zn at 2.49 Å (4 O)", "Bader_charge_e": -0.04, "spin": 0.93}]}, "other_charges'_lowest_forms,_with_electrons_at_the_conduction_edge": {"−1": {"away_Å": 0.4, "over_this_start,_with_that_move_but_no_barrier_eV": {"r²SCAN": -1.34, "HSE06": -1.66, "DD-PBE0": -2.2, "HISS": -2.04, "HSE06, relaxed": -1.67}}, "−2": {"away_Å": 0.5, "over_this_start,_with_that_move_but_no_barrier_eV": {"r²SCAN": -2.5, "HSE06": -3.09, "DD-PBE0": -4.18, "HISS": -3.9, "HSE06, relaxed": -3.11}}}, "search": "12 relaxations at neighbouring places, 10 NEBs and 7 saddles, some of which may be the same", "hops": [{"hop": "O₂ moves to another place", "its_move_Å": 3.98, "saddles_on_the_way": 2, "film's_change": {"furthest_move": "O by 4.35 Å", "move_over_0.5_Å": "2 O"}, "saddle": {"its_unstable_mode_moves_most": "O", "bonds": ["O–O at 1.209 Å"], "its_anions": [{"atom": "O", "its_metals_(and_how_many_O_each_has)": "none", "Bader_charge_e": -0.01, "spin": 0.97}, {"atom": "O", "its_metals_(and_how_many_O_each_has)": "none", "Bader_charge_e": -0.09, "spin": 0.89}], "atoms_within_3.5_Å_of_the_moving_O_xyz": "O 0.00 0.00 0.00; O 0.69 -0.78 0.61; Zn 1.96 1.33 -0.94; O -1.66 -1.88 0.59; O 1.62 1.66 1.14; Zn -2.23 -0.13 1.45; O 2.17 -0.53 -1.49; O -0.91 0.35 2.71; O -0.60 -1.29 -2.51; Ga -1.26 -2.43 -1.17; Ga 0.31 1.70 2.43; O -3.19 1.07 0.08; Ga 1.27 -1.29 -2.84", "imaginary_wavenumber_cm⁻¹": 60}, "end": {"it_is": "a triplet O₂ molecule", "bonds": ["O–O at 1.210 Å"], "its_anions": [{"atom": "O", "its_metals_(and_how_many_O_each_has)": "none", "Bader_charge_e": -0.01, "spin": 0.96}, {"atom": "O", "its_metals_(and_how_many_O_each_has)": "none", "Bader_charge_e": -0.11, "spin": 0.87}]}, "end_over_the_start_eV": {"r²SCAN": 0.25, "HSE06": 0.25, "DD-PBE0": 0.25, "HISS": 0.23, "HSE06, relaxed": 0.26}, "barrier_eV": {"r²SCAN": 0.6, "HSE06": 0.57, "DD-PBE0": 0.55, "HISS": 0.5, "HSE06, relaxed": 0.59}, "barrier's_range_across_methods": {"eV": 0.1, "percent_of_their_mean": 18}, "zero-point_change_eV": 0.04, "rates": {"100 °C": {"prefactor_THz": 0.13, "log10_of_the_rate_per_second": {"r²SCAN": 3.0, "HSE06": 3.5, "DD-PBE0": 3.7, "HISS": 4.4, "HSE06, relaxed": 3.2}, "range_in_decades": 1.4}, "250 °C": {"prefactor_THz": 0.16, "log10_of_the_rate_per_second": {"r²SCAN": 5.4, "HSE06": 5.7, "DD-PBE0": 5.9, "HISS": 6.4, "HSE06, relaxed": 5.5}, "range_in_decades": 1.0}, "400 °C": {"prefactor_THz": 0.17, "log10_of_the_rate_per_second": {"r²SCAN": 6.7, "HSE06": 7.0, "DD-PBE0": 7.1, "HISS": 7.5, "HSE06, relaxed": 6.8}, "range_in_decades": 0.8}}}], "barriers_of_the_other_hops_that_were_found,_in_r²SCAN_at_the_lower_cutoff_eV": [0.76, 1.89, 2.55], "notes": ["In r²SCAN, HSE06, DD-PBE0, HISS and relaxed HSE06, another charge's lowest form lies under the top of every hop that was found, so it may sooner change its charge in a film that has free electrons. Doing so in place may take more."]}], "note_on_the_runs": "A run of rough relaxations has up to four, with the time of all and the steps of the longest.", "run_times": ["rough r²SCAN relaxations of a search, in our DFT code, 3 runs (170 atoms): 748 to 1,214 s each on 8 vCPUs (AMD EPYC, Intel Xeon).", "rough r²SCAN bands, with their saddles and descents, in our DFT code, 10 runs (170 atoms): 455 to 8,577 s each on 8 vCPUs (AMD EPYC, AMD EPYC 9755, Intel Xeon).", "r²SCAN saddle search and single point, in our DFT code (170 atoms): 580 s on 16 vCPUs (AMD EPYC).", "single points in HSE06, DD-PBE0, HISS, with the search for lower states, in our DFT code, 2 runs (170 atoms): 158 to 226 s each on one H100.", "HSE06 saddle search and single point, in our DFT code (170 atoms): 111 s on one H100.", "r²SCAN relaxation and single point, in our DFT code (170 atoms): 619 s on 16 vCPUs (AMD EPYC).", "HSE06 relaxation and single point, in our DFT code (170 atoms): 57 s on one H100.", "the whole cell's rough r²SCAN force constants, by finite differences, in our DFT code, 2 runs (170 atoms): 309 s each on one H100."]}